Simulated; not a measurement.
{"material": "amorphous Si₄₁Al₃₄Sc₂₅ oxide", "family": "silicate, aluminate and oxynitride glasses", "design": {"Al": 34, "Mg": 0, "Sr": 0, "La": 0, "Y": 0, "Sc": 25, "Ta": 0, "Ti": 0, "nitrogen": 0}, "nominal_atomic_percent": {"Si": 15.16, "Al": 12.57, "Sc": 9.24, "O": 63.03}, "method": "One small cell of this glass, which a learned potential quenched from the melt. r²SCAN in the DFT code relaxed the atoms without spin, in a cell whose volume the potential had set, and HSE06 was run on the result. A gap lies between a cell's highest filled and lowest empty levels at Γ, so tail and defect states count. The formation energy is from the elements' crystals and O₂ and N₂ molecules, with no correction. The quench is many orders of magnitude faster than any real melt's, and the glass has no hydrogen or pores, so a deposited film may be denser or lighter. This composition may crystallise or unmix when it is really melted.", "check_against_measurements": "None of these values has been checked against measurements.", "atoms_in_the_cell": {"Al": 11, "O": 51, "Sc": 7, "Si": 12}, "shows_crystalline_order": false, "formation_energy_ev_per_atom": -3.13, "r2scan_gap_ev": 4.314, "hse06_gap_ev": 5.647, "relaxation": {"converged": true, "steps": 6, "energy_change_ev": -0.125, "largest_force_left_ev_per_angstrom": 0.04}, "structure_from_the_learned_potential": {"cubic_cell_side_angstrom": 10.161, "positions_angstrom": {"Al": [[10.061, 1.469, 7.263], [5.381, 3.622, 4.663], [0.747, 6.242, 9.3], [4.14, 0.701, 3.974], [6.477, 7.325, 7.514], [7.177, 0.169, 7.483], [4.927, 2.198, 8.493], [1.621, 5.785, 1.694], [2.955, 3.117, 5.877], [9.91, 4.447, 6.677], [7.431, 3.092, 6.445]], "O": [[7.997, 7.418, 6.635], [2.811, 6.55, 5.375], [5.111, 0.797, 9.503], [2.166, 5.702, 0.016], [3.177, 6.427, 2.4], [3.075, 9.972, 2.888], [0.961, 8.022, 8.84], [0.071, 9.429, 2.889], [1.337, 0.98, 6.279], [5.402, 6.809, 6.237], [6.653, 9.857, 5.906], [7.928, 5.736, 2.371], [0.012, 8.886, 5.287], [1.477, 4.426, 2.846], [7.764, 4.269, 0.163], [10.019, 5.57, 0.62], [9.334, 3.48, 2.138], [9.549, 5.506, 5.233], [1.69, 8.434, 0.95], [6.221, 8.954, 8.359], [6.575, 2.199, 4.967], [1.45, 4.006, 5.933], [6.599, 1.848, 7.581], [5.002, 5.529, 0.818], [7.994, 4.305, 7.698], [4.231, 4.372, 5.943], [5.614, 3.839, 8.808], [3.777, 8.679, 9.926], [8.365, 0.444, 4.132], [3.651, 1.842, 7.102], [0.946, 1.891, 3.49], [3.357, 10.037, 5.365], [6.833, 4.47, 5.378], [3.556, 5.956, 7.885], [0.687, 6.931, 2.748], [8.047, 8.015, 3.74], [1.906, 0.471, 9.923], [2.709, 9.476, 7.881], [6.661, 6.271, 8.886], [8.977, 0.046, 7.598], [5.726, 0.251, 3.496], [0.118, 5.826, 7.764], [1.363, 2.682, 0.967], [3.879, 2.38, 4.495], [9.207, 2.727, 6.365], [5.043, 4.516, 3.243], [0.722, 2.326, 8.554], [5.919, 8.885, 0.903], [9.063, 8.155, 1.011], [5.478, 7.184, 2.829], [3.281, 2.841, 9.39]], "Sc": [[3.895, 4.904, 9.486], [7.702, 6.187, 4.87], [9.753, 8.104, 7.14], [3.903, 8.418, 1.945], [7.282, 7.606, 1.829], [1.282, 5.66, 4.54], [1.459, 0.172, 4.198]], "Si": [[1.834, 2.085, 9.712], [0.722, 3.019, 2.396], [9.092, 9.168, 4.092], [7.032, 4.697, 8.944], [6.814, 0.614, 4.611], [8.739, 4.779, 1.35], [0.295, 8.215, 1.787], [2.158, 9.074, 9.47], [5.279, 9.394, 9.689], [4.722, 5.79, 2.369], [3.979, 6.005, 6.345], [2.822, 0.431, 6.772]]}}, "structure_relaxed_by_dft": {"cubic_cell_side_angstrom": 10.161, "positions_angstrom": {"Al": [[10.047, 1.451, 7.264], [5.416, 3.646, 4.667], [0.757, 6.209, 9.304], [4.147, 0.717, 3.963], [6.487, 7.313, 7.509], [7.167, 0.165, 7.471], [4.916, 2.199, 8.504], [1.626, 5.785, 1.687], [3.007, 3.125, 5.871], [9.966, 4.414, 6.684], [7.444, 3.101, 6.472]], "O": [[8.022, 7.403, 6.647], [2.824, 6.514, 5.389], [5.042, 0.772, 9.487], [2.175, 5.679, 0.022], [3.175, 6.444, 2.402], [3.077, 9.985, 2.872], [0.951, 8.001, 8.847], [0.064, 9.427, 2.904], [1.289, 0.919, 6.26], [5.403, 6.815, 6.242], [6.64, 9.869, 5.896], [7.927, 5.763, 2.399], [10.143, 8.852, 5.293], [1.517, 4.41, 2.831], [7.74, 4.3, 0.197], [10.021, 5.566, 0.633], [9.33, 3.515, 2.18], [9.591, 5.495, 5.245], [1.679, 8.449, 0.96], [6.223, 8.952, 8.356], [6.593, 2.22, 5.0], [1.492, 4.007, 5.92], [6.585, 1.84, 7.596], [5.006, 5.551, 0.822], [7.991, 4.285, 7.734], [4.28, 4.369, 5.977], [5.601, 3.839, 8.82], [3.746, 8.634, 9.896], [8.378, 0.457, 4.152], [3.609, 1.832, 7.097], [0.957, 1.903, 3.491], [3.324, 10.056, 5.33], [6.872, 4.502, 5.393], [3.561, 5.982, 7.914], [0.68, 6.926, 2.745], [8.03, 8.021, 3.74], [1.883, 0.466, 9.878], [2.702, 9.451, 7.851], [6.66, 6.267, 8.884], [8.964, 0.033, 7.594], [5.741, 0.304, 3.485], [0.14, 5.817, 7.754], [1.313, 2.668, 0.942], [3.916, 2.402, 4.479], [9.221, 2.726, 6.366], [5.05, 4.569, 3.275], [0.734, 2.344, 8.519], [5.865, 8.879, 0.891], [9.048, 8.15, 1.025], [5.452, 7.219, 2.816], [3.274, 2.842, 9.398]], "Sc": [[3.906, 4.907, 9.501], [7.773, 6.145, 4.811], [9.774, 8.06, 7.14], [3.896, 8.411, 1.909], [7.263, 7.635, 1.833], [1.323, 5.64, 4.528], [1.457, 0.182, 4.174]], "Si": [[1.827, 2.085, 9.693], [0.714, 3.029, 2.389], [9.077, 9.166, 4.1], [7.02, 4.692, 8.963], [6.823, 0.647, 4.615], [8.733, 4.801, 1.365], [0.283, 8.213, 1.796], [2.139, 9.065, 9.454], [5.243, 9.378, 9.658], [4.722, 5.814, 2.371], [3.998, 6.007, 6.378], [2.786, 0.423, 6.757]]}}, "run_times": ["a learned potential's quench at 7 K/ps in LAMMPS, 4 melts to a run, 4 runs (403 atoms): 3,158 to 3,346 s each on 4 vCPUs (Intel Xeon).", "a learned potential's quench of 6 small cells in LAMMPS (81 atoms): 206 s on 4 vCPUs (AMD EPYC).", "r²SCAN relaxation, 6 runs (79 to 81 atoms): 28 to 59 s each on 16 vCPUs (AMD EPYC, Intel Xeon).", "r²SCAN single point, 6 runs (79 to 81 atoms): 5 to 16 s each on 16 vCPUs (AMD EPYC, Intel Xeon).", "HSE06 single point, 6 runs (79 to 81 atoms): 12 to 39 s each on 16 vCPUs (AMD EPYC, Intel Xeon)."]}